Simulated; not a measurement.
{"material": "amorphous As₂₉Ge₁₈Ga₉S₃₅.₂Te₈.₈", "family": "chalcogenide glasses", "design": {"Ge": 18, "As": 29, "Sb": 0, "Si": 0, "Ga": 9, "chalcogens": {"S": 80, "Te": 20}}, "nominal_atomic_percent": {"As": 29, "Ge": 18, "Ga": 9, "S": 35.2, "Te": 8.8}, "method": "One small cell of this glass, which a learned potential quenched from the melt. r²SCAN-D3 in the DFT code relaxed the atoms without spin, in a cell whose volume the potential had set, and HSE06 was run on the result. A gap lies between a cell's highest filled and lowest empty levels at Γ. The gap without tail states leaves about four orbitals per hundred atoms out of each band. The formation energy is from the elements' crystals, with no correction. The quench is many orders of magnitude faster than any real melt's, and the glass has no hydrogen or pores, so a deposited film may be denser or lighter. This composition may crystallise or unmix when it is really melted. In tests r²SCAN-D3 lowered the potential's resting cells by 20 to 75 meV/atom, so the potential's structures are approximate.", "check_against_measurements": "None of these values has been checked against measurements.", "atoms_in_the_cell": {"As": 23, "Ga": 7, "Ge": 14, "S": 28, "Te": 7}, "shows_crystalline_order": false, "formation_energy_ev_per_atom": -0.165, "r2scan_gap_ev": 0.539, "r2scan_gap_without_tail_states_ev": 1.507, "hse06_gap_ev": 0.845, "hse06_gap_without_tail_states_ev": 1.942, "relaxation": {"converged": true, "steps": 12, "energy_change_ev": -1.504, "largest_force_left_ev_per_angstrom": 0.047}, "structure_from_the_learned_potential": {"cubic_cell_side_angstrom": 12.803, "positions_angstrom": {"As": [[10.875, 6.971, 3.89], [4.422, 8.767, 7.262], [12.005, 3.868, 3.64], [3.095, 3.423, 0.783], [4.837, 0.699, 11.881], [5.804, 4.481, 10.842], [2.874, 6.937, 1.459], [0.255, 2.842, 5.566], [1.221, 5.476, 7.434], [5.849, 1.044, 6.21], [1.663, 0.217, 0.144], [2.719, 2.007, 11.589], [9.477, 0.784, 3.695], [11.886, 0.2, 3.267], [12.442, 2.193, 1.879], [2.047, 1.625, 2.174], [11.812, 4.305, 7.114], [8.228, 12.524, 0.862], [8.051, 4.51, 5.04], [4.911, 2.122, 8.247], [3.65, 11.503, 12.744], [10.41, 9.387, 3.642], [6.304, 6.492, 12.233]], "Ga": [[8.513, 12.311, 10.04], [10.928, 7.63, 11.139], [0.522, 7.482, 3.836], [9.347, 9.421, 8.324], [8.009, 0.588, 7.264], [2.62, 11.442, 8.431], [8.814, 6.416, 9.291]], "Ge": [[10.173, 11.136, 0.327], [7.367, 6.403, 3.289], [12.202, 0.695, 6.74], [6.26, 2.921, 4.66], [1.57, 2.876, 9.482], [0.047, 7.786, 7.533], [4.003, 5.98, 5.032], [7.187, 3.508, 1.215], [9.676, 8.91, 1.296], [10.955, 6.709, 6.311], [3.097, 9.569, 5.157], [9.632, 3.272, 3.641], [7.097, 10.78, 2.27], [12.193, 10.644, 9.852]], "S": [[1.351, 8.493, 1.943], [10.859, 5.728, 9.885], [10.627, 7.075, 0.522], [7.403, 8.795, 1.206], [7.076, 4.973, 9.065], [4.057, 6.515, 7.226], [5.901, 5.371, 1.48], [5.416, 7.418, 4.13], [0.986, 12.171, 9.81], [7.859, 11.122, 8.124], [7.224, 2.983, 11.857], [1.638, 5.139, 9.598], [9.891, 0.963, 5.985], [2.884, 9.19, 8.805], [0.845, 8.91, 5.622], [6.337, 1.959, 2.569], [7.224, 11.655, 11.81], [10.666, 11.928, 10.957], [4.221, 3.812, 4.591], [9.328, 3.976, 1.522], [2.74, 2.251, 7.633], [8.347, 1.579, 9.243], [0.039, 8.848, 10.931], [11.41, 10.235, 7.798], [8.909, 7.427, 7.099], [8.865, 8.534, 10.409], [12.034, 11.63, 1.483], [1.891, 5.716, 4.296]], "Te": [[1.168, 5.134, 0.478], [11.844, 2.228, 9.057], [4.528, 11.323, 2.413], [3.968, 7.682, 11.97], [8.114, 10.187, 4.608], [2.529, 12.059, 5.923], [4.886, 12.489, 9.396]]}}, "structure_relaxed_by_dft": {"cubic_cell_side_angstrom": 12.803, "positions_angstrom": {"As": [[10.91, 7.147, 3.916], [4.283, 8.666, 7.287], [11.916, 4.009, 3.486], [3.034, 3.491, 0.613], [4.701, 0.463, 11.752], [5.74, 4.685, 10.797], [2.893, 6.893, 1.431], [0.173, 3.101, 5.459], [1.318, 5.294, 7.354], [5.887, 0.747, 6.018], [1.43, 0.273, 0.206], [2.612, 1.899, 11.571], [9.528, 0.806, 3.785], [11.938, 0.441, 3.274], [12.398, 2.34, 1.736], [1.974, 1.784, 2.153], [11.759, 4.481, 7.127], [8.248, 12.604, 0.9], [8.0, 4.463, 4.911], [4.9, 1.832, 8.103], [3.353, 11.393, 12.734], [10.276, 9.604, 3.711], [6.444, 6.52, 12.332]], "Ga": [[8.526, 12.358, 10.133], [10.864, 7.641, 11.336], [0.584, 7.574, 3.714], [9.602, 9.428, 8.388], [8.048, 0.481, 7.214], [2.438, 11.237, 8.314], [8.926, 6.498, 9.366]], "Ge": [[10.231, 11.182, 0.491], [7.479, 6.435, 3.316], [12.276, 0.811, 6.529], [6.218, 2.86, 4.653], [1.549, 2.75, 9.437], [0.511, 7.745, 7.436], [3.975, 5.903, 4.97], [7.12, 3.409, 1.109], [9.559, 8.983, 1.376], [11.212, 6.846, 6.321], [3.283, 9.472, 5.015], [9.589, 3.253, 3.493], [6.989, 10.862, 2.223], [12.252, 10.699, 10.149]], "S": [[1.442, 8.562, 1.816], [10.91, 5.787, 10.072], [10.306, 7.055, 0.657], [7.339, 8.961, 1.103], [7.007, 5.362, 9.066], [4.17, 6.415, 7.151], [6.077, 5.374, 1.509], [5.411, 7.272, 4.009], [1.243, 11.985, 10.079], [8.037, 11.089, 8.234], [6.865, 2.918, 11.768], [1.717, 4.968, 9.601], [9.864, 1.213, 6.023], [2.501, 8.931, 8.66], [1.026, 8.936, 5.538], [6.095, 1.995, 2.495], [7.237, 11.683, 11.873], [10.698, 12.06, 11.2], [4.16, 3.666, 5.003], [9.304, 3.572, 1.276], [2.643, 1.886, 7.663], [8.426, 1.559, 9.174], [12.683, 9.009, 11.449], [11.655, 10.331, 8.051], [9.128, 7.505, 7.168], [8.941, 8.647, 10.441], [12.059, 11.492, 1.791], [1.902, 5.726, 4.058]], "Te": [[1.165, 5.228, 0.28], [11.902, 2.001, 9.077], [4.455, 11.483, 2.337], [4.234, 7.905, 12.099], [7.833, 10.203, 4.611], [2.681, 11.954, 5.883], [4.853, 12.257, 9.319]]}}, "run_times": ["a learned potential's quench at 0.5 K/ps in LAMMPS, 4 melts to a run, 4 runs (400 to 401 atoms): 7,686 to 8,799 s each on 4 vCPUs (AMD EPYC).", "a learned potential's quench of 6 small cells in LAMMPS (79 atoms): 335 s on 4 vCPUs (AMD EPYC).", "r²SCAN-D3 relaxation, 6 runs (79 to 80 atoms): 101 to 228 s each on 16 vCPUs (AMD EPYC).", "r²SCAN-D3 single point, 6 runs (79 to 80 atoms): 9 to 15 s each on 16 vCPUs (AMD EPYC).", "HSE06 single point, 6 runs (79 to 80 atoms): 21 to 36 s each on 16 vCPUs (AMD EPYC)."]}